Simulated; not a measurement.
{"series": "Reactions of BH(CH3)2 in the gas: exchange at B–CH3", "what_changes": "the other molecule", "about": "These values are gathered from the members' own records, and the series may have further members that aren't given here. A pair of members is compared in the methods that have both. The methods disagree on it if two put it in opposite orders, each by more than any stated margin, and it's otherwise too close to tell if one is within that margin. Signs are counted likewise. A percentage is null where the mean size is within the margin. Agreement between methods doesn't show that they're right.", "quantities": [{"quantity": "the reaction's enthalpy at 298 K, in kJ/mol", "methods_and_checks": ["Single points in def2-TZVPD in PySCF, on ωB97X-D3(BJ) structures (or in a few cases ωB97X-V's) that the learned potential OrbMol-v2 proposed, with harmonic thermal terms. Each is one reaction of free molecules in the gas, which was listed by rule, and the pair may react faster in another way. Against measurements on small molecules, ωB97M-V missed three of our five marks. Its reaction enthalpies are off by 7 kJ/mol on average (8%) in 27 cases with no transition metal, which passed, and by 20 (24%) in 14 with one, which missed. Its 16 rates of abstraction are off threefold on average, which passed. Its 12 other rates are off twentyfold, and their changes between like cases by 106%, which missed. The worst are its only two of transition metals: Ti(NMe2)4 with NH3 is ten million times too slow, for no known reason, and Fe(CO)4 with H2, which changes spin, 20,000 times too fast. Its 20 activation energies are off by 7 kJ/mol (42%), which missed. In that order CCSD(T), which lacks that Ti case, is off by 6%, 16%, elevenfold, eightfold and 21%. Four more cases have no calculated rate. Nearly all the rates are of silanes and germanes, and none is of Mo, W, Ru, Rh or Ir, nor of an exchange between centres, a silylation, an addition to an oxo or a transfer of O."], "members": [{"member": "BH(CH3)2 + AlH3 → BH2CH3 + AlH2(CH3)", "note": "Its own record has doubts.", "ωB97M-V": 11.1, "PW6B95-D3(BJ)": 10.9, "PBE0-D3(BJ)": 12.7, "r²SCAN-D4": 11.1}, {"member": "BH(CH3)2 + BH3 → BH2CH3 + BH2CH3", "note": "Its own record has doubts.", "ωB97M-V": -0.6, "PW6B95-D3(BJ)": -1.9, "PBE0-D3(BJ)": -1.5, "r²SCAN-D4": -1.5}, {"member": "BH(CH3)2 + H2 → BH2CH3 + CH4", "ωB97M-V": -1.9, "PW6B95-D3(BJ)": -3.4, "PBE0-D3(BJ)": -0.7, "r²SCAN-D4": 1.7}, {"member": "BH(CH3)2 + SiH4 → BH2CH3 + SiH3CH3", "ωB97M-V": 14.8, "PW6B95-D3(BJ)": 15.2, "PBE0-D3(BJ)": 16.2, "r²SCAN-D4": 16.6}], "agreement": {"margin": 4.0, "all methods": {"on_each_member's_sign": {"agree": 2, "disagree": 0, "too_close_to_tell": 2}, "on_each_pair's_order": {"agree": 4, "disagree": 0, "too_close_to_tell": 2}}, "PW6B95-D3(BJ) against ωB97M-V": {"on_each_member's_sign": {"agree": 2, "disagree": 0, "too_close_to_tell": 2}, "on_each_pair's_order": {"agree": 4, "disagree": 0, "too_close_to_tell": 2}, "mean_difference": -0.65, "mean_absolute_difference_as_percent_of_the_mean_size": 12.0, "mean_absolute_difference_in_changes_between_members_as_percent_of_their_mean_size": 11.0}, "PBE0-D3(BJ) against ωB97M-V": {"on_each_member's_sign": {"agree": 2, "disagree": 0, "too_close_to_tell": 2}, "on_each_pair's_order": {"agree": 4, "disagree": 0, "too_close_to_tell": 2}, "mean_difference": 0.825, "mean_absolute_difference_as_percent_of_the_mean_size": 18.0, "mean_absolute_difference_in_changes_between_members_as_percent_of_their_mean_size": 12.5}, "r²SCAN-D4 against ωB97M-V": {"on_each_member's_sign": {"agree": 2, "disagree": 0, "too_close_to_tell": 2}, "on_each_pair's_order": {"agree": 4, "disagree": 0, "too_close_to_tell": 2}, "mean_difference": 1.12, "mean_absolute_difference_as_percent_of_the_mean_size": 22.2, "mean_absolute_difference_in_changes_between_members_as_percent_of_their_mean_size": 24.8}}}, {"quantity": "the enthalpy of the fastest path's highest saddle over the free reactants at 298 K, in kJ/mol", "methods_and_checks": ["Single points in def2-TZVPD in PySCF, on ωB97X-D3(BJ) structures (or in a few cases ωB97X-V's) that the learned potential OrbMol-v2 proposed, with harmonic thermal terms. Each is one reaction of free molecules in the gas, which was listed by rule, and the pair may react faster in another way. Against measurements on small molecules, ωB97M-V missed three of our five marks. Its reaction enthalpies are off by 7 kJ/mol on average (8%) in 27 cases with no transition metal, which passed, and by 20 (24%) in 14 with one, which missed. Its 16 rates of abstraction are off threefold on average, which passed. Its 12 other rates are off twentyfold, and their changes between like cases by 106%, which missed. The worst are its only two of transition metals: Ti(NMe2)4 with NH3 is ten million times too slow, for no known reason, and Fe(CO)4 with H2, which changes spin, 20,000 times too fast. Its 20 activation energies are off by 7 kJ/mol (42%), which missed. In that order CCSD(T), which lacks that Ti case, is off by 6%, 16%, elevenfold, eightfold and 21%. Four more cases have no calculated rate. Nearly all the rates are of silanes and germanes, and none is of Mo, W, Ru, Rh or Ir, nor of an exchange between centres, a silylation, an addition to an oxo or a transfer of O."], "members": [{"member": "BH(CH3)2 + H2 → BH2CH3 + CH4", "ωB97M-V": 99.9, "PW6B95-D3(BJ)": 93.1, "PBE0-D3(BJ)": 78.6, "r²SCAN-D4": 83.7}, {"member": "BH(CH3)2 + SiH4 → BH2CH3 + SiH3CH3", "ωB97M-V": 92.9, "PW6B95-D3(BJ)": 84.3, "PBE0-D3(BJ)": 75.9, "r²SCAN-D4": 83.0}], "agreement": {"margin": 4.0, "all methods": {"on_each_member's_sign": {"agree": 2, "disagree": 0}, "on_each_pair's_order": {"agree": 0, "disagree": 0, "too_close_to_tell": 1}}, "PW6B95-D3(BJ) against ωB97M-V": {"on_each_member's_sign": {"agree": 2, "disagree": 0}, "on_each_pair's_order": {"agree": 1, "disagree": 0}, "mean_difference": -7.7, "mean_absolute_difference_as_percent_of_the_mean_size": 8.0, "mean_absolute_difference_in_changes_between_members_as_percent_of_their_mean_size": 25.7}, "PBE0-D3(BJ) against ωB97M-V": {"on_each_member's_sign": {"agree": 2, "disagree": 0}, "on_each_pair's_order": {"agree": 0, "disagree": 0, "too_close_to_tell": 1}, "mean_difference": -19.2, "mean_absolute_difference_as_percent_of_the_mean_size": 19.9, "mean_absolute_difference_in_changes_between_members_as_percent_of_their_mean_size": 61.4}, "r²SCAN-D4 against ωB97M-V": {"on_each_member's_sign": {"agree": 2, "disagree": 0}, "on_each_pair's_order": {"agree": 0, "disagree": 0, "too_close_to_tell": 1}, "mean_difference": -13.1, "mean_absolute_difference_as_percent_of_the_mean_size": 13.5, "mean_absolute_difference_in_changes_between_members_as_percent_of_their_mean_size": 90.0}}}]}